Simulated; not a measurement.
{"what": "One Ar atom of 25 eV hits bare Si(100), with buckled dimers (p(2×2)), after adding 10.2 Cl per nm², along the normal, as an ion from a plasma would", "aimed_at": "a point 0.1 Å from the highest atom, which is Cl", "series": "Other records change one of the energy, the projectile, the angle, the aim and the surface.", "method": "Born–Oppenheimer dynamics on r²SCAN forces from plane-wave PAW DFT in VASP, at a cutoff of 400 eV, with the PAW files Si_GW, H_GW, Cl_h and Ar_GW, the Γ point, Gaussian smearing of 0.08 eV and no dipole correction. Our script moved the atoms by velocity Verlet, with a varying time step. The slab was relaxed in r²SCAN, to forces of 0.03 eV/Å, and starts at rest, with no thermal or zero-point motion. The Ar arrives as a neutral atom with 25 eV far from the surface, and stands for an ion that has been neutralised on its way in. The atoms at the slab's back are on weak springs, with friction and a mass of at least 16 daltons, so that they take up the shock as a deep solid would. Atoms over 6.1 Å to the side of the first contact have a weaker friction, which takes up what would have spread sideways, unless the projectile has touched them or they're off their sites. Spin-polarised states are tried as atoms come loose. They're also tried every 70 steps while a bond is broken. If a trial's state is lower, and the atom or group that gains the moment is loose, that gets the difference back as motion, having been pulled back by too high a state. Otherwise the difference is lost. Whatever comes clear of the slab is taken out of the cell, and its energy is corrected for the rest of its way by calculating it and the slab apart. The run ends 60 fs after the last atom had 1 eV or was on its way out, or at a limit of time or steps. It goes on for up to 510 fs after the hardest collision while a halogen, or a projectile heavier than He, is driven in and most of the energy is potential, since it may then rebound. If a bond has changed, an atom other than H is over 2 Å from its place, or the slab has gained or lost an atom, it's then relaxed with its back held, which is a sudden quench.", "surface": "The slab was cut from the bulk crystal, with 7 atomic layers and an H-capped back. The lowest 2 layers and their H are held. The p(2×2) buckling stands in for the real face's closely related c(4×2). The modified layer is the lowest of 11,095 structures that a search on learned potentials tried, of which r²SCAN+rVV10 in our DFT code relaxed and ranked the best. It needn't be the form that a plasma leaves. For this impact it was repeated sideways, to 2 times the area and thickened by 2.7 Å of its crystal. The cell is Si₁₄₄Cl₂₄H₃₂, over 236 Å², and 15.7 Å thick. Here only 64 atoms count as its back, and the rest are free. Before the impact, as judged by distance, 24 of the cell's 24 Cl atoms are already bonded to the host (as 14 SiCl, 2 SiCl₂ and 2 SiCl₃).", "known_errors": "This is one trajectory, and no yield or mean. The first collision changes smoothly with the aim and the energy, but what leaves and what damage stays can change wholly with a shift of a few tenths of an Å, as a real surface's vibrations would bring. The surface is undamaged, where one under a plasma is soon disordered. The electrons stay in their ground state, so an ion's neutralisation energy and any heating of the electrons are left out. The usual cells' sizes and frictions were tested with the learned potential NEP89 and a ZBL repulsion, on 780 impacts of Ar at 25 to 75 eV on 13 surfaces, against cells of about 800 to 1,500 atoms, which for the amorphous ones were wider but no deeper. The projectile's fate was the same in 97%, and the energy that it kept differed by a mean 0.4% of the impact's. Where either cell lost an atom off its top, both lost as many in about 70%. The counts of broken bonds differed by 28% of their mean. This sort of impact hasn't been checked against measurements.", "depths": "Depths count down from the host's top, which is the highest atom of its own elements in the slab at rest, outside any loose molecule, and are negative above that. Bonds are judged by distance.", "first_atoms_near_the_line_of_flight_in_r²SCAN": [{"atom": "Cl", "depth_Å": -1.03, "off_the_line_by_Å": 0.1, "bonded_to": "1 Si", "its_shortest_bond_Å": 2.04, "Bader_charge_e": -0.72}, {"atom": "Si", "depth_Å": 0.0, "off_the_line_by_Å": 1.68, "bonded_to": "1 Si and 3 Cl", "its_shortest_bond_Å": 2.04, "Bader_charge_e": 2.1}, {"atom": "Si", "depth_Å": 2.31, "off_the_line_by_Å": 1.11, "bonded_to": "4 Si", "its_shortest_bond_Å": 2.34}, {"atom": "Si", "depth_Å": 2.83, "off_the_line_by_Å": 1.95, "bonded_to": "3 Si and 1 Cl", "its_shortest_bond_Å": 2.06, "Bader_charge_e": 0.69}], "outcome_in_r²SCAN": "The Ar is reflected, and keeps 0.10 eV (0.4% of its energy). Nothing else leaves within 505 fs. Once relaxed, atoms of the slab that have moved by over 1 Å: 3 Si and 2 Cl (the deepest began 4.3 Å beneath the host's top). The furthest move is 4.39 Å. Bonds between its remaining atoms that are broken: 1 Si–Si and 1 Si–Cl. New ones: 1 Si–Si and 1 Si–Cl (2.05 to 2.49 Å).", "the_trajectory_in_r²SCAN": {"fs": 505, "steps": 197, "the_projectile's_greatest_depth_Å": -2.11, "its_closest_approaches_Å": {"Cl": 1.64, "Si": 2.85}, "falls_to_a_lower_electronic_state": ["0.03 eV at 340 fs, of which 0.03 went back into motion"], "what_came_clear": [{"what": "Ar", "through": "the top", "clear_after_fs": 433, "kinetic_energy_far_away_eV": 0.1, "degrees_from_the_normal": 70, "turned_by_degrees": 110, "cost_of_the_rest_of_its_way_when_taken_out_eV": 0.02}], "greatest_kinetic_energy_of_one_of_the_slab's_atoms_eV": {"Si": {"in_the_trajectory": 4.71, "from_a_head-on_collision_of_two_free_atoms": 24.24}, "Cl": {"in_the_trajectory": 21.06, "from_a_head-on_collision_of_two_free_atoms": 24.91}}, "where_the_energy_is_at_the_end_eV": {"the_motion_of_all_that_left": 0.1, "the_motion_of_all_that_stayed": 7.53, "potential_energy": 11.82, "taken_up_by_friction": 5.58, "lost_in_changes_of_electronic_state": 0.0, "lost_by_the_total's_error": -0.02}, "some_steps": {"columns": ["fs", "the projectile's depth, Å", "its kinetic energy, eV", "its nearest atom, Å", "the slab's kinetic energy, eV", "the potential energy, eV"], "rows": [[1.2, -4.7, 25.01, "Cl 3.67", 0.0, 0.0], [7.1, -4.05, 24.89, "Cl 3.02", 0.0, 0.11], [13.1, -3.4, 23.65, "Cl 2.38", 0.02, 1.33], [19.5, -2.77, 16.2, "Cl 1.81", 0.97, 7.85], [24.4, -2.4, 6.14, "Cl 1.64", 6.37, 12.6], [46.1, -2.13, 0.04, "Si 3.16", 18.76, 6.22], [86.1, -2.11, 0.03, "Cl 3.15", 11.91, 13.07], [127.0, -2.15, 0.05, "Cl 3.50", 7.92, 17.0], [211.0, -2.27, 0.05, "Cl 3.80", 7.41, 16.63], [295.0, -2.39, 0.07, "Cl 3.46", 8.52, 14.3], [337.0, -2.47, 0.08, "Cl 3.29", 9.53, 12.58], [421.0, -2.76, 0.12, "Cl 3.93", 8.21, 12.57], [463.0, null, null, null, 7.64, 12.47], [505.0, null, null, null, 7.53, 11.82]]}}, "the_hardest_collision": {"about": "The step with the greatest force on the projectile, before anything had left. Its potential energy counts from the slab at rest and the projectile far away, and is a single point in each method on r²SCAN's structures. ", "fs": 24.4, "depth_Å": -2.4, "nearest_atom": "Cl", "distance_Å": 1.64, "r²SCAN_force_eV_per_Å": 32.3, "the_projectile's_kinetic_energy_eV": 6.14, "potential_energy_eV": {"r²SCAN": 12.6, "r²SCAN+rVV10": 12.49, "PBEsol": 11.79, "RPBE": 12.65}, "the_methods'_spread": "0.86 eV, which is 3% of the impact's energy"}, "afterwards": {"about": "The slab was relaxed in r²SCAN to forces of 0.04 eV/Å, which can leave a few tenths of an eV of strain. The lasting energy is that of this slab, and of each atom or group that was taken out, relaxed and at rest, over the untouched slab's and the free projectile's. The other methods' are single points on r²SCAN's structures. One k-point couples the damage to its periodic images, so each method's value includes +0.16 eV, by which a shifted 2×2 mesh changes r²SCAN's on the same structures.", "lasting_energy_eV (negative is downhill)": {"r²SCAN": 3.94, "r²SCAN+rVV10": 3.85, "PBEsol": 3.36, "RPBE": 3.89}, "methods_on_its_sign": "they agree", "starting_places_with_no_like_atom_within_1_Å": "3 Si and 2 Cl", "the_furthest_moves_of_over_1_Å": ["Cl from -0.09 -0.04 1.03 to -2.75 1.03 -2.29", "Cl from -3.20 0.36 -1.24 to -3.72 -1.30 -0.39", "Si from -2.54 -0.41 -3.03 to -2.93 -1.02 -2.26", "Si from 1.63 -0.40 0.00 to 2.30 -1.05 -0.46", "Si from -1.35 1.19 -4.27 to -0.61 1.86 -4.37"]}, "starting_structure": {"about": "36 atoms at and beneath the first contact, relaxed in r²SCAN. All places are in Cartesian Å, with x and y from the aim, and z from the host's top. The line of flight crosses x = y = 0 at z = 1.02.", "cell": [[10.872, 10.872, 0.0], [-10.872, 10.872, 0.0], [0.0, 0.0, 29.7]], "r²SCAN_gap_on_these_k-points_eV": 1.4, "atoms": ["Cl -0.09 -0.04 1.03", "Cl 2.41 -2.17 0.64", "Cl 2.91 1.08 0.57", "Si 1.63 -0.40 0.00", "Cl -1.28 -2.74 -0.66", "Cl -0.28 2.85 -1.08", "Cl -5.37 -2.79 -1.07", "Cl 5.50 -2.79 -1.07", "Cl -2.89 5.18 -1.09", "Cl -2.89 -5.69 -1.09", "Cl 3.74 4.39 -1.21", "Cl -3.20 0.36 -1.24", "Cl 1.44 -4.33 -1.95", "Cl 1.44 6.54 -1.95", "Si 1.03 -0.41 -2.31", "Cl 4.10 0.75 -2.42", "Si -0.83 -1.95 -2.52", "Si 2.77 5.21 -2.82", "Si 2.77 -5.66 -2.82", "Si 0.31 1.93 -2.83", "Si -3.05 -4.90 -2.99", "Si -4.89 -3.35 -3.00", "Si -2.54 -0.41 -3.03", "Cl -4.79 2.92 -3.03", "Si -1.21 -3.87 -4.05", "Si 1.44 3.72 -4.06", "Si -1.35 1.19 -4.27", "Si -4.08 -1.56 -4.30", "Si -3.82 4.18 -4.34", "Si 1.97 -0.92 -4.39", "Si 3.70 0.70 -4.46", "Si 2.88 -2.82 -5.47", "Si 2.81 2.57 -5.58", "Si -2.57 2.67 -5.61", "Si 0.12 -0.08 -5.65", "Si -2.60 -2.80 -5.64"]}, "run_times": ["r²SCAN relaxation in VASP (200 atoms): 1,520 s on 32 vCPUs (AMD EPYC).", "single points of a free atom or molecule in VASP, in several spin states (r²SCAN) (1 atoms): 32 s on 16 vCPUs (AMD EPYC).", "a leg of a r²SCAN trajectory in VASP, 6 runs (201 atoms): 1,768 to 7,520 s each on 32 vCPUs (AMD EPYC, Intel Xeon).", "single points in VASP (r²SCAN, r²SCAN+rVV10, PBEsol, RPBE), 3 runs (200 to 201 atoms): 519 to 850 s each on 32 vCPUs (AMD EPYC, Intel Xeon).", "single points of a free atom or molecule in VASP, in several spin states (r²SCAN, r²SCAN+rVV10, PBEsol, RPBE) (1 atoms): 54 s on 16 vCPUs (AMD EPYC).", "r²SCAN relaxation in VASP, after an impact (200 atoms): 5,028 s on 32 vCPUs (Intel Xeon).", "single point in VASP (r²SCAN), 2 runs (200 atoms): 723 to 810 s each on 32 vCPUs (Intel Xeon).", "r²SCAN single point in VASP, with Bader's charges by critic2 (200 atoms): 354 s on 32 vCPUs (Intel Xeon)."]}